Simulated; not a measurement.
{"material": "amorphous As₃₃Si₁₆Ge₅Te₄₆", "family": "chalcogenide glasses", "design": {"Ge": 5, "As": 33, "Sb": 0, "Si": 16, "Ga": 0, "chalcogens": {"Te": 100}}, "nominal_atomic_percent": {"As": 33, "Si": 16, "Ge": 5, "Te": 46.0}, "method": "One small cell of this glass, which a learned potential quenched from the melt. r²SCAN-D3 in the DFT code relaxed the atoms without spin, in a cell whose volume the potential had set, and HSE06 was run on the result. A gap lies between a cell's highest filled and lowest empty levels at Γ. The gap without tail states leaves about four orbitals per hundred atoms out of each band. The formation energy is from the elements' crystals, with no correction. The quench is many orders of magnitude faster than any real melt's, and the glass has no hydrogen or pores, so a deposited film may be denser or lighter. This composition may crystallise or unmix when it is really melted. In tests r²SCAN-D3 lowered the potential's resting cells by 20 to 75 meV/atom, so the potential's structures are approximate.", "check_against_measurements": "None of these values has been checked against measurements.", "atoms_in_the_cell": {"As": 26, "Ge": 4, "Si": 12, "Te": 36}, "shows_crystalline_order": false, "formation_energy_ev_per_atom": 0.08, "r2scan_gap_ev": 0.566, "r2scan_gap_without_tail_states_ev": 1.235, "hse06_gap_ev": 0.83, "hse06_gap_without_tail_states_ev": 1.601, "relaxation": {"converged": true, "steps": 12, "energy_change_ev": -2.111, "largest_force_left_ev_per_angstrom": 0.037}, "structure_from_the_learned_potential": {"cubic_cell_side_angstrom": 13.578, "positions_angstrom": {"As": [[10.166, 1.128, 4.693], [2.595, 7.383, 4.376], [5.321, 2.583, 4.267], [0.637, 9.934, 9.72], [8.981, 5.94, 11.136], [13.057, 11.053, 13.128], [12.151, 9.261, 6.873], [5.239, 12.328, 2.83], [6.454, 1.525, 8.235], [10.703, 10.855, 5.572], [8.377, 3.501, 6.366], [12.15, 7.684, 4.892], [2.889, 3.24, 9.716], [2.644, 8.524, 0.445], [11.266, 4.42, 8.109], [7.633, 1.09, 1.658], [13.168, 7.189, 13.152], [7.465, 3.96, 4.109], [7.18, 5.757, 12.848], [10.622, 4.406, 5.726], [2.655, 0.841, 9.251], [8.454, 7.754, 4.6], [3.064, 13.114, 3.683], [13.148, 9.126, 1.141], [2.501, 2.848, 12.149], [4.699, 4.987, 7.186]], "Ge": [[6.676, 3.3, 10.055], [10.849, 13.24, 2.834], [6.379, 8.074, 12.448], [7.742, 12.096, 11.036]], "Si": [[4.963, 0.457, 9.758], [3.615, 4.913, 12.587], [8.983, 2.426, 3.085], [11.176, 11.961, 10.15], [5.526, 5.14, 11.238], [3.158, 9.72, 4.282], [10.401, 9.051, 4.021], [4.996, 2.606, 6.666], [0.54, 3.644, 9.478], [2.466, 6.746, 2.04], [10.185, 6.726, 5.902], [6.489, 0.587, 3.696]], "Te": [[5.155, 7.458, 10.165], [5.515, 10.503, 4.708], [11.663, 9.681, 11.281], [2.844, 9.278, 8.14], [10.574, 6.461, 13.182], [10.629, 0.093, 11.854], [2.323, 6.98, 11.741], [8.739, 12.243, 1.675], [7.265, 5.425, 7.791], [5.186, 9.025, 0.947], [12.562, 2.08, 8.229], [12.023, 1.139, 0.979], [2.137, 10.994, 2.322], [9.146, 3.324, 10.933], [8.051, 13.368, 5.498], [1.761, 11.048, 11.815], [1.67, 10.679, 6.115], [2.821, 1.314, 6.685], [0.181, 5.684, 1.793], [5.294, 11.567, 9.917], [10.52, 9.418, 1.539], [12.625, 11.746, 4.03], [13.236, 12.231, 8.705], [13.523, 3.59, 11.932], [0.192, 1.924, 3.687], [4.235, 5.034, 1.463], [5.626, 1.58, 11.931], [4.936, 6.303, 4.873], [10.2, 7.95, 8.107], [13.536, 5.77, 8.289], [8.871, 6.136, 2.586], [2.383, 1.398, 2.005], [0.727, 4.445, 4.531], [9.154, 11.953, 8.719], [8.401, 9.581, 11.932], [10.604, 3.588, 1.56]]}}, "structure_relaxed_by_dft": {"cubic_cell_side_angstrom": 13.578, "positions_angstrom": {"As": [[10.223, 1.137, 4.633], [2.648, 7.146, 4.375], [5.458, 2.573, 4.347], [0.504, 9.997, 9.66], [8.954, 5.938, 11.123], [13.246, 10.919, 13.207], [12.398, 9.237, 6.782], [5.331, 12.202, 3.035], [6.444, 1.694, 8.305], [10.844, 10.799, 5.61], [8.583, 3.532, 6.455], [12.526, 7.678, 4.804], [2.787, 3.151, 9.785], [2.452, 8.326, 0.494], [11.358, 4.601, 8.197], [7.454, 1.041, 1.811], [13.006, 6.75, 13.2], [7.551, 3.944, 4.253], [7.006, 5.843, 12.678], [10.817, 4.409, 5.792], [2.601, 0.799, 9.147], [8.76, 7.602, 4.362], [3.113, 12.901, 3.756], [13.206, 8.867, 1.071], [2.368, 2.77, 12.181], [4.821, 5.121, 7.105]], "Ge": [[6.54, 3.283, 10.172], [10.846, 13.283, 2.731], [6.165, 8.087, 12.092], [7.416, 12.238, 11.443]], "Si": [[4.897, 0.461, 9.671], [3.56, 4.804, 12.569], [8.922, 2.362, 3.103], [11.245, 12.243, 10.449], [5.376, 5.198, 11.066], [3.042, 9.517, 4.253], [10.699, 8.996, 4.01], [5.029, 2.728, 6.676], [0.478, 3.653, 9.514], [2.49, 6.492, 2.054], [10.505, 6.728, 5.69], [6.532, 0.485, 3.928]], "Te": [[5.075, 7.38, 9.768], [5.451, 10.177, 4.735], [11.492, 9.979, 11.523], [2.652, 9.461, 8.175], [10.287, 6.889, 13.229], [10.735, 0.511, 12.085], [2.089, 6.839, 11.955], [8.744, 12.306, 1.563], [7.337, 5.517, 7.764], [4.907, 9.294, 0.404], [12.519, 2.176, 8.186], [12.162, 1.13, 0.884], [2.202, 10.863, 2.286], [9.052, 3.335, 10.952], [8.266, 13.242, 5.553], [1.889, 10.873, 11.709], [1.517, 10.653, 5.956], [2.827, 1.489, 6.65], [0.198, 5.382, 2.024], [5.384, 11.604, 9.767], [10.647, 9.551, 1.557], [12.605, 11.758, 3.895], [13.058, 12.291, 8.671], [13.377, 3.746, 11.922], [0.38, 1.743, 3.757], [4.414, 4.992, 1.384], [5.375, 1.571, 11.937], [5.13, 6.471, 4.842], [10.159, 8.015, 7.824], [0.123, 5.849, 8.307], [8.701, 6.085, 2.164], [2.549, 1.25, 2.099], [0.872, 4.236, 4.727], [9.085, 12.501, 9.277], [8.161, 9.642, 11.958], [10.475, 3.772, 1.712]]}}, "run_times": ["a learned potential's quench at 0.5 K/ps in LAMMPS, 4 melts to a run, 4 runs (400 atoms): 4,919 to 5,106 s each on 4 vCPUs (AMD EPYC).", "a learned potential's quench of 6 small cells in LAMMPS (80 atoms): 270 s on 4 vCPUs (Intel Xeon).", "r²SCAN-D3 relaxation, 6 runs (78 to 80 atoms): 115 to 344 s each on 16 vCPUs (AMD EPYC, Intel Xeon).", "r²SCAN-D3 single point, 6 runs (78 to 80 atoms): 9 to 27 s each on 16 vCPUs (AMD EPYC, Intel Xeon).", "HSE06 single point, 6 runs (78 to 80 atoms): 26 to 107 s each on 16 vCPUs (AMD EPYC, Intel Xeon)."]}